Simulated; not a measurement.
{"material": "amorphous Si₄₆Al₃₇Y₁₇ oxynitride with 7% N", "family": "silicate, aluminate and oxynitride glasses", "design": {"Al": 37, "Mg": 0, "Sr": 0, "La": 0, "Y": 17, "Sc": 0, "Ta": 0, "Ti": 0, "nitrogen": 7}, "nominal_atomic_percent": {"Si": 17.22, "Al": 13.85, "Y": 6.36, "O": 58.19, "N": 4.38}, "method": "One small cell of this glass, which a learned potential quenched from the melt. r²SCAN in the DFT code relaxed the atoms without spin, in a cell whose volume the potential had set, and HSE06 was run on the result. A gap lies between a cell's highest filled and lowest empty levels at Γ, so tail and defect states count. The formation energy is from the elements' crystals and O₂ and N₂ molecules, with no correction. The quench is many orders of magnitude faster than any real melt's, and the glass has no hydrogen or pores, so a deposited film may be denser or lighter. This composition may crystallise, unmix or lose nitrogen when it is really melted.", "check_against_measurements": "None of these values has been checked against measurements.", "atoms_in_the_cell": {"Al": 11, "N": 3, "O": 47, "Si": 13, "Y": 6}, "shows_crystalline_order": false, "formation_energy_ev_per_atom": -3.037, "r2scan_gap_ev": 3.753, "hse06_gap_ev": 4.683, "relaxation": {"converged": true, "steps": 7, "energy_change_ev": -0.136, "largest_force_left_ev_per_angstrom": 0.048}, "structure_from_the_learned_potential": {"cubic_cell_side_angstrom": 10.171, "positions_angstrom": {"Al": [[8.891, 0.668, 0.428], [6.191, 5.087, 7.983], [0.401, 9.658, 4.269], [0.098, 8.331, 9.326], [2.462, 1.848, 2.964], [2.112, 5.167, 3.795], [7.218, 8.067, 8.029], [6.359, 3.745, 3.582], [8.069, 10.078, 2.905], [0.523, 7.195, 2.003], [6.157, 6.697, 0.417]], "N": [[5.162, 0.881, 0.61], [5.961, 10.15, 5.849], [5.987, 9.362, 8.649]], "O": [[0.862, 5.584, 4.992], [10.085, 8.607, 2.885], [9.175, 1.17, 2.046], [6.576, 0.8, 3.015], [0.675, 8.332, 5.423], [2.806, 6.17, 8.639], [0.412, 5.507, 7.443], [5.21, 1.632, 7.45], [5.627, 8.317, 0.974], [1.205, 0.836, 7.03], [1.415, 8.565, 8.139], [8.785, 8.345, 8.575], [9.514, 4.271, 0.827], [9.024, 0.375, 4.433], [1.886, 3.485, 3.388], [9.44, 6.101, 2.7], [3.586, 9.59, 7.113], [2.603, 0.427, 9.263], [5.77, 5.375, 3.86], [2.062, 6.478, 2.595], [2.26, 3.041, 8.004], [4.874, 4.421, 8.982], [0.451, 7.017, 0.248], [3.368, 5.833, 4.919], [0.284, 9.981, 0.009], [2.413, 9.023, 1.303], [5.446, 3.075, 2.249], [3.993, 1.078, 3.108], [8.077, 3.884, 3.039], [2.753, 4.231, 0.228], [5.444, 5.659, 6.531], [7.374, 8.575, 3.788], [1.348, 0.904, 3.917], [7.66, 9.656, 0.86], [0.353, 3.192, 5.957], [7.26, 5.746, 1.295], [7.856, 1.805, 6.855], [2.025, 1.582, 1.231], [4.446, 6.219, 0.685], [8.606, 5.199, 5.605], [5.074, 7.737, 4.751], [7.29, 7.866, 6.242], [9.903, 2.799, 8.332], [8.028, 1.656, 9.508], [6.211, 2.787, 5.058], [7.516, 4.006, 8.198], [6.552, 6.606, 8.861]], "Si": [[2.167, 9.952, 7.818], [5.327, 1.44, 2.23], [10.061, 4.808, 6.077], [6.109, 9.724, 0.194], [8.541, 4.984, 1.873], [6.417, 8.69, 5.11], [4.996, 6.062, 5.067], [1.84, 0.142, 0.561], [5.145, 10.11, 7.391], [0.971, 2.43, 7.313], [8.241, 2.592, 8.246], [6.384, 1.65, 6.144], [3.703, 5.35, 9.69]], "Y": [[0.794, 4.818, 9.531], [9.732, 2.368, 3.736], [9.015, 7.169, 4.664], [3.877, 2.416, 9.565], [3.866, 7.787, 2.261], [2.008, 6.924, 6.642]]}}, "structure_relaxed_by_dft": {"cubic_cell_side_angstrom": 10.171, "positions_angstrom": {"Al": [[8.869, 0.695, 0.407], [6.173, 5.112, 8.003], [0.419, 9.653, 4.274], [0.107, 8.342, 9.326], [2.525, 1.83, 2.985], [2.138, 5.17, 3.783], [7.238, 8.074, 8.022], [6.321, 3.728, 3.556], [8.102, 10.068, 2.911], [0.497, 7.196, 2.003], [6.158, 6.688, 0.428]], "N": [[5.187, 0.886, 0.609], [5.958, 10.148, 5.852], [6.015, 9.366, 8.632]], "O": [[0.883, 5.58, 4.988], [10.047, 8.599, 2.904], [9.184, 1.153, 2.026], [6.627, 0.823, 3.002], [0.715, 8.313, 5.404], [2.785, 6.145, 8.651], [0.416, 5.501, 7.435], [5.191, 1.625, 7.46], [5.646, 8.32, 0.982], [1.232, 0.861, 7.036], [1.432, 8.572, 8.135], [8.823, 8.346, 8.518], [9.545, 4.241, 0.856], [9.053, 0.385, 4.432], [1.954, 3.476, 3.39], [9.429, 6.078, 2.707], [3.59, 9.598, 7.106], [2.62, 0.453, 9.252], [5.763, 5.361, 3.869], [2.061, 6.523, 2.614], [2.183, 3.089, 8.113], [4.868, 4.446, 9.026], [0.426, 7.021, 0.252], [3.374, 5.848, 4.935], [0.286, 10.014, 10.162], [2.376, 9.044, 1.278], [5.335, 3.032, 2.285], [4.007, 0.937, 3.095], [8.039, 3.841, 3.017], [2.762, 4.256, 0.292], [5.431, 5.684, 6.545], [7.391, 8.584, 3.799], [1.363, 0.892, 3.886], [7.674, 9.645, 0.819], [0.401, 3.19, 5.947], [7.261, 5.711, 1.273], [7.807, 1.825, 6.836], [2.09, 1.61, 1.227], [4.43, 6.254, 0.7], [8.629, 5.163, 5.602], [5.084, 7.74, 4.741], [7.282, 7.856, 6.234], [9.852, 2.808, 8.3], [7.979, 1.658, 9.488], [6.135, 2.792, 5.05], [7.477, 4.012, 8.208], [6.566, 6.627, 8.869]], "Si": [[2.178, 9.961, 7.819], [5.334, 1.395, 2.247], [10.086, 4.792, 6.061], [6.117, 9.724, 0.173], [8.537, 4.948, 1.882], [6.425, 8.695, 5.107], [4.997, 6.068, 5.067], [1.839, 0.182, 0.541], [5.153, 10.113, 7.393], [0.962, 2.444, 7.335], [8.193, 2.592, 8.227], [6.34, 1.657, 6.126], [3.687, 5.365, 9.723]], "Y": [[0.805, 4.767, 9.534], [9.758, 2.343, 3.708], [9.02, 7.157, 4.666], [3.884, 2.441, 9.631], [3.839, 7.88, 2.224], [2.009, 6.885, 6.645]]}}, "run_times": ["a learned potential's quench at 7 K/ps in LAMMPS, 4 melts to a run, 4 runs (398 to 403 atoms): 4,753 to 4,871 s each on 4 vCPUs (AMD EPYC).", "a learned potential's quench of 6 small cells in LAMMPS (80 atoms): 260 s on 4 vCPUs (AMD EPYC).", "r²SCAN relaxation, 6 runs (78 to 83 atoms): 19 to 54 s each on 16 vCPUs (AMD EPYC).", "r²SCAN single point, 6 runs (78 to 83 atoms): 6 to 11 s each on 16 vCPUs (AMD EPYC).", "HSE06 single point, 6 runs (78 to 83 atoms): 14 to 37 s each on 16 vCPUs (AMD EPYC, Intel Xeon)."]}